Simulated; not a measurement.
{"formula": "Pd3Ga2S2", "space_group": "R-3m", "property": "plasma frequency and Fermi velocity", "method": {"name": "r²SCAN", "program": "The DFT code and BoltzTraP2 26.3.1", "known_error": "In our tests on 28 metals, its plasma frequencies missed the measured ones by 13% in the median and were mostly too high, most of all in the magnets Fe and FeSn, at 1.7 and 2.6 times the measured."}, "notes": ["BoltzTraP2 interpolated the bands from 489 irreducible k-points. The sums over the Fermi surface are at 300 K, without spin–orbit coupling. The plasma frequency is Drude's, unscreened. All electrons are taken to have one mean free path λ, which isn't calculated. Correlations that make electrons heavier are left out."], "values": {"plasma_frequency_eV": 3.14, "rms_fermi_velocity_1e5_m_per_s": 4.54, "resistivity_times_mean_free_path_1e-16_ohm_m2": 24.1, "lowest_plasma_frequency_eV": 3.13, "highest_plasma_frequency_eV": 3.18, "resistivity_times_mean_free_path_along_best_axis_1e-16_ohm_m2": 22.5, "resistivity_times_mean_free_path_along_worst_axis_1e-16_ohm_m2": 25.0}, "structure": {"cell": {"a": 5.66, "c": 12.917}, "sites": [["Pd", "9d", 0.5, 0, 0.5], ["Ga", "3a", 0, 0, 0], ["Ga", "3b", 0, 0, 0.5], ["S", "6c", 0, 0, 0.2945]], "relaxed_in": "r²SCAN", "starting_structure": "a guess, made by putting other elements into a known structure and scaling its cell"}, "ground_state": {"method": "r²SCAN", "program": "dft", "energy_above_hull_meV_per_atom": 251, "magnetic_order": "none"}, "notes_on_the_results": {"notes": ["The plasma frequency is 3.13 eV in the ab plane and 3.18 along c, with a root mean square of 3.14. On their own k-mesh, these sums have 0.31 states per eV and atom at the Fermi level.", "The resistivity times λ is 25.0 × 10⁻¹⁶ Ω m² in the ab plane and 22.5 along c, with a harmonic mean of 24.1."]}, "run_times": {"this_property": ["r²SCAN single point with band energies, 2 runs (7 atoms, 432 k-points): 15 s (bands at 77 k-points) and 20 s (bands at 189 k-points) on 4 vCPUs (AMD EPYC).", "r²SCAN single point with band energies, 3 runs (7 atoms, 432 k-points): from 10 s to 16 s (both of those: bands at 320 k-points) on 16 vCPUs (AMD EPYC), summing to 37 s.", "BoltzTraP2, band interpolation and Boltzmann transport, 3 runs (7 atoms, 5 bands): from 4 s (77 irreducible k-points) to 7 s (489 irreducible k-points) on 4 vCPUs (AMD EPYC), summing to 15 s.", "Together these used 13 vCPU-minutes."]}}